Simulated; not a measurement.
{"formula": "W2Mo13", "space_group": "P-1", "property": "plasma frequency and Fermi velocity", "method": {"name": "r²SCAN", "program": "The DFT code and BoltzTraP2 26.3.1", "known_error": "In our tests on 28 metals, its plasma frequencies missed the measured ones by 13% in the median and were mostly too high, most of all in the magnets Fe and FeSn, at 1.7 and 2.6 times the measured."}, "caution": "Some of these results are doubtful; see the notes after them.", "values": {"plasma_frequency_eV": null, "rms_fermi_velocity_1e5_m_per_s": null, "resistivity_times_mean_free_path_1e-16_ohm_m2": null}, "structure": {"cell": {"a": 5.227, "b": 7.056, "c": 7.048, "alpha": 66.42, "beta": 82.25, "gamma": 82.32}, "sites": [["W", "2i", 0.1332, 0.4666, 0.8004], ["Mo", "1a", 0, 0, 0], ["Mo", "2i", 0.067, 0.7336, 0.3999], ["Mo", "2i", 0.1992, 0.1996, 0.2005], ["Mo", "2i", 0.2672, 0.9329, 0.6], ["Mo", "2i", 0.3339, 0.6667, 1.0003], ["Mo", "2i", 0.3993, 0.4, 0.4003], ["Mo", "2i", 0.4658, 0.1331, 0.8002]], "relaxed_in": "r²SCAN", "starting_structure": "a guess, made by putting other elements into another crystal's structure, and relaxing or resizing it with learned potentials"}, "ground_state": {"method": "r²SCAN", "program": "dft", "energy_above_hull_meV_per_atom": 4, "magnetic_order": "none"}, "notes_on_the_results": {"notes": ["The sums over the Fermi surface are at 300 K, without spin–orbit coupling. The plasma frequency is Drude's, unscreened. All electrons are taken to have one mean free path λ, which isn't calculated. Correlations that make electrons heavier are left out. The figures below failed a check, so they are only a guide, and aren't given as values.", "The plasma frequency is 7.39 eV at 14° from the normal to the bc plane, 7.14 at 14° from b and 6.86 at 10° from the normal to the ab plane, with a root mean square of 7.13. The root-mean-square velocity is 7.67 × 10⁵ m/s. On their own k-mesh, these sums have 0.52 states per eV and atom at the Fermi level.", "The resistivity times λ is 7.51 × 10⁻¹⁶ Ω m² at 13° from the normal to the bc plane, 8.02 at 11° from b and 8.55 at 11° from the normal to the ab plane, with a harmonic mean of 8.00.", "These figures aren't quite converged: between the two densest k-meshes that were used, the lowest, the middle and the highest plasma frequency differ by 0.41, 0.49 and 0.36 eV, and their root mean square by 6%.", "These figures fail our check of the slopes at some points, where the interpolated ones are about 10% too shallow."]}, "run_times": {"this_property": ["r²SCAN single point with band energies, 25 runs (15 atoms, 200 k-points): from 28 s (bands at 164 k-points) to 59 s (bands at 805 k-points) on 16 vCPUs (AMD EPYC), summing to 18 min.", "BoltzTraP2, band interpolation and Boltzmann transport, 3 runs (15 atoms): from 8 s (12 bands, 164 irreducible k-points) to 17 s (14 bands, 1,190 irreducible k-points) on 4 vCPUs (AMD EPYC), summing to 34 s.", "BoltzTraP2, band interpolation and Boltzmann transport, 2 runs (15 atoms, 14 bands): 48 s (3,401 irreducible k-points) and 5.5 min (9,661 irreducible k-points) on 32 vCPUs (AMD EPYC).", "Together these used 8.3 vCPU-hours."]}}